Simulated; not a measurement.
{"subject": "Diffusion of O along the coherent interface of W(001) with TiN(001)", "series": ["Solutes and the host's own atoms diffusing along the coherent interface of W(001) with TiN(001), in which the moving element changes", "Diffusion of O along interfaces of W (bcc), in which the liner or cap changes"], "method": "Plane-wave PAW r²SCAN, at a cutoff of 540 eV, with no spin–orbit coupling, zero-point energy, tunnelling or entropy. The periodic cell has 136 sites and one defect, 9.0 Å from its images. Its size is fixed, as are the atoms at its second interface, 15.0 Å away through the W and 8.7 Å on the other side. The perfect crystal's cell has 128 sites, and meshes that are about as dense. A learned potential proposed the defect's forms and the hops between them, some of several atoms at once, from 4.5 Å into the W, where heights are negative, to 1.0 Å beyond the interface. The guest wasn't tried on the sites of the TiN or inside that, where it may lie lower. An optimiser of ours then relaxed on r²SCAN's forces the forms that might be lowest, and the forms and saddles of the lowest routes, aiming at 0.03 eV/Å, on 5 k-points and with a Gaussian smearing of 0.25 eV. Those runs had no spin. Hops in which atoms pass from site to site in a ring round the cell were left out. Each relaxed hop was traced from end to end, in steps that move no atom by more than about 1 Å, so a short one may have no points but its ends and its top. No frequencies were calculated. Each energy is a single point on 32 k-points, with a search for lower electronic states, extrapolated from a smearing of 0.15 eV. There the program solves a few k-points and interpolates to the rest, and the search's trials take a coarser mesh. The other methods are such single points on r²SCAN's deciding structures, on 32 k-points, scaled to their own volume of W: PBEsol (510 eV, lengths × 0.9952) and RPBE (510 eV, lengths × 1.0091). Lengths, charges and moments are r²SCAN's. A route is a chain of hops that carries O on without end, at least partly along the named direction, and its migration barrier is its highest point over that defect's lowest form. Each activation energy counts from the lowest state in its own cell, so where the interface binds the mover it can have a higher one than the crystal and still carry more. An activation energy adds the cost of forming that defect from the lowest state of O in the same cell, with the host's atoms taken from or given to the perfect crystal. O was made to travel only as an interstitial.", "known_errors": "In random cases without a gap, a second search, twice as hard and on another potential, changed the easiest direction's value by 0.03 eV on average (2% of the mean value), and by over 0.1 eV in 4 of 32, and the other direction's by 0.02 eV on average (1% of the mean value), and by over 0.1 eV in 3 of 32. In tests, mostly of metals' grain boundaries, a new search in a cell of about twice the area changed the easiest direction's value by 0.15 eV on average (8% of the mean value), and by over 0.1 eV in 7 of 12, and the other direction's by 0.13 eV on average (6% of the mean value), and by over 0.1 eV in 3 of 11. One ordered boundary or interface at 0 K isn't a real one, which is more disordered and has many routes.", "lab_check": "This sort missed its lab check, of activation energies along wires' interfaces. Differences between liners or caps were off by 0.39 eV, or 128% of their measured size. Real liners and caps are often amorphous, and ours are crystals.", "clean_interface": {"method": "r²SCAN", "surface_cells_of_wire_and_partner": [1, 1], "angle_between_their_shortest_lattice_vectors_deg": 0.0, "wire_strain_percent": 0, "partner_principal_strains_percent": [5.9, 5.9], "wire_thickness_A": 15.0, "partner_thickness_A": 8.7, "wire_atoms_in_a_full_layer": 8, "wire_atoms_added_at_the_interface": 0, "wires_outer_layers": [{"atoms": 8, "spacing_from_the_partners_first_layer_A": 1.96}], "pairs_across_the_interface": {"W-N": {"shortest_A": 2.02, "within_2.8_A": {"pairs_per_nm2": 10.0, "mean_A": 2.02}}, "W-Ti": {"shortest_A": 2.93, "within_3.86_A": {"pairs_per_nm2": 49.8, "mean_A": 3.03}}}, "work_of_separation_J_m2": 5.52, "work_of_parting_one_layer_within_the_wire_J_m2": 8.36, "found_by": "learned potentials' searches over translations and the number of the wire's atoms, with the lowest forms relaxed in r²SCAN. The orientation and termination were chosen, and the interface was kept sharp."}, "in_the_perfect_crystal": [{"defect": "O on a site", "searched": {"PET-MAD": {"starts": 5, "forms": 1}, "r²SCAN": {"forms": 1}}, "forms": [{"form": "A", "O": {"neighbours_A": {"W": [2.05, 2.21, 2.21, 2.21, 2.21]}, "next_atom_beyond_those_A": 3.44, "Voronoi_volume_A3": 13.7, "from_the_nearest_W_site_A": 1.29, "Bader_charge_e": -1.23}, "over_the_lowest_form_eV": {"r²SCAN": 0.0}}], "lowest_form_over_the_lowest_state_of_O_here_eV": {"r²SCAN": 0.28, "PBEsol": 0.25, "RPBE": 0.18}}, {"defect": "O as an interstitial", "searched": {"PET-MAD": {"starts": 22, "forms": 2, "paths": 61}, "r²SCAN": {"forms": 1, "paths": 6, "further_tops_looked_at": 6}}, "forms": [{"form": "A", "O": {"neighbours_A": {"W": [1.95, 1.95, 1.95, 1.96]}, "next_atom_beyond_those_A": 2.91, "Voronoi_volume_A3": 10.2, "Bader_charge_e": -1.31}, "over_the_lowest_form_eV": {"r²SCAN": 0.0}}], "lowest_form_over_the_lowest_state_of_O_here_eV": {"r²SCAN": 0.0, "PBEsol": 0.0, "RPBE": 0.0}, "main_hops": [{"hop": 1, "between_forms": ["A", "A"], "atoms_that_move_A": [["O", 1.12]], "O_at_the_top": {"neighbours_A": {"W": [1.92, 1.92, 2.01, 2.27, 2.28]}, "next_atom_beyond_those_A": 2.69, "Voronoi_volume_A3": 10.0, "Bader_charge_e": -1.32}, "top_over_its_two_ends_eV": {"r²SCAN": [0.17, 0.17]}, "top_over_the_lowest_form_eV": {"r²SCAN": 0.17}}], "lowest_route_in_any_direction": {"hops_in_a_repeat": 3, "repeat_A": 2.74, "highest_hop": 1, "migration_barrier_eV": {"r²SCAN": 0.17, "PBEsol": 0.2, "RPBE": 0.21}}}], "at_the_interface": [{"defect": "O on a site", "searched": {"PET-MAD": {"starts": 11, "forms": 2}, "r²SCAN": {"forms": 2}}, "forms": [{"form": "A", "O": {"height_A": -2.16, "neighbours_A": {"W": [2.06, 2.21, 2.21, 2.21, 2.21]}, "next_atom_beyond_those_A": 3.19, "Voronoi_volume_A3": 13.2, "from_the_nearest_W_site_A": 1.18, "Bader_charge_e": -1.25}, "over_the_lowest_form_eV": {"r²SCAN": 0.0}}], "lowest_form_over_the_lowest_state_of_O_here_eV": {"r²SCAN": 1.35, "PBEsol": 1.45, "RPBE": 1.15}}, {"defect": "O as an interstitial", "searched": {"PET-MAD": {"starts": 76, "forms": 18, "paths": 41}, "r²SCAN": {"forms": 5, "paths": 9}}, "forms": [{"form": "A", "O": {"height_A": -0.67, "neighbours_A": {"Ti": [1.96], "W": [2.01, 2.03, 2.27, 2.27]}, "next_atom_beyond_those_A": 2.6, "Voronoi_volume_A3": 10.1, "Bader_charge_e": -1.31}, "over_the_lowest_form_eV": {"r²SCAN": 0.0}}, {"form": "B", "O": {"height_A": -0.68, "neighbours_A": {"Ti": [1.95], "W": [2.02, 2.03, 2.27, 2.28]}, "next_atom_beyond_those_A": 2.6, "Voronoi_volume_A3": 10.1, "Bader_charge_e": -1.31}, "over_the_lowest_form_eV": {"r²SCAN": 0.04}}, {"form": "C", "O": {"height_A": 0.06, "neighbours_A": {"Ti": [1.94, 1.94], "W": [2.01, 2.01], "N": [2.25, 2.25]}, "next_atom_beyond_those_A": 3.04, "Voronoi_volume_A3": 9.5, "Bader_charge_e": -1.25}, "over_the_lowest_form_eV": {"r²SCAN": 0.07}}, {"form": "D", "O": {"height_A": 0.04, "neighbours_A": {"Ti": [1.94, 1.94], "W": [2.0, 2.0], "N": [2.25, 2.25]}, "next_atom_beyond_those_A": 3.02, "Voronoi_volume_A3": 9.5, "Bader_charge_e": -1.25}, "over_the_lowest_form_eV": {"r²SCAN": 0.1}}], "lowest_form_over_the_lowest_state_of_O_here_eV": {"r²SCAN": 0.0, "PBEsol": 0.0, "RPBE": 0.0}, "main_hops": [{"hop": 1, "between_forms": ["A", "D"], "atoms_that_move_A": [["O", 2.0]], "O_at_the_top": {"height_A": -0.43, "neighbours_A": {"Ti": [1.96, 2.32], "W": [1.96, 1.96, 2.34], "N": [2.39, 2.4]}, "next_atom_beyond_those_A": 2.93, "Voronoi_volume_A3": 9.9, "Bader_charge_e": -1.28}, "top_over_its_two_ends_eV": {"r²SCAN": [0.41, 0.3]}, "top_over_the_lowest_form_eV": {"r²SCAN": 0.41}}], "lowest_route_along_[010]": {"hops_in_a_repeat": 4, "repeat_A": {"[010]": 3.17, "[-100]": 3.17}, "highest_hop": 1, "migration_barrier_eV": {"r²SCAN": 0.41, "PBEsol": 0.41, "RPBE": 0.36}}, "lowest_route_along_[-100]": {"hops_in_a_repeat": 4, "repeat_A": {"[010]": 3.17, "[-100]": 3.17}, "highest_hop": 1, "migration_barrier_eV": {"r²SCAN": 0.41, "PBEsol": 0.41, "RPBE": 0.36}}}], "result": {"in the perfect crystal": {"carried_in_r²SCAN_by": "O as an interstitial", "activation_energy_eV": {"r²SCAN": 0.17, "PBEsol": 0.2, "RPBE": 0.21}}, "along [010]": {"carried_in_r²SCAN_by": "O as an interstitial", "activation_energy_eV": {"r²SCAN": 0.41, "PBEsol": 0.41, "RPBE": 0.36}}, "along [-100]": {"carried_in_r²SCAN_by": "O as an interstitial", "activation_energy_eV": {"r²SCAN": 0.41, "PBEsol": 0.41, "RPBE": 0.36}}, "segregation_energy_eV_negative_if_bound": {"r²SCAN": -1.61, "PBEsol": -1.54, "RPBE": -1.46}, "easiest_top_over_the_lowest_state_in_the_perfect_crystal_eV": {"r²SCAN": -1.21, "PBEsol": -1.13, "RPBE": -1.1}, "easiest_direction_less_the_perfect_crystal_eV": {"r²SCAN": 0.24, "PBEsol": 0.21, "RPBE": 0.15}, "agreement": "The methods agree on the sign. In r²SCAN, PBEsol and RPBE the activation energy is higher along the interface. They span 0.09 eV, or 38% of the largest.", "with_the_segregation_energy_counted": {"about": "That difference plus the segregation energy is the change in the activation energy of the flux of O, while it's dilute and in equilibrium with the perfect crystal. A strongly bound one soon fills its sites, and then gains less.", "easiest_direction_less_the_perfect_crystal_eV": {"r²SCAN": -1.38, "PBEsol": -1.34, "RPBE": -1.3}, "agreement": "The methods agree on the sign. In r²SCAN, PBEsol and RPBE that flux has a lower activation energy along the interface. They span 0.08 eV, or 6% of the largest."}, "log10_rates": {"about": "The common logarithm of (kT/h) exp(−E/kT), per second, with that activation energy as E. The prefactor is assumed, and entropies and correlation are left out, so it may be off by a few powers of ten.", "at_100_C": {"easiest direction": {"r²SCAN": 7.4, "PBEsol": 7.4, "RPBE": 8.0, "spread": 0.6}, "perfect crystal": {"r²SCAN": 10.6, "PBEsol": 10.2, "RPBE": 10.1, "spread": 0.5}}, "at_400_C": {"easiest direction": {"r²SCAN": 10.1, "PBEsol": 10.1, "RPBE": 10.5, "spread": 0.4}, "perfect crystal": {"r²SCAN": 11.9, "PBEsol": 11.6, "RPBE": 11.6, "spread": 0.3}}}}, "structures": {"of": "O as an interstitial, at the interface, relaxed in r²SCAN", "cell_A": [[6.3378, 6.3378, 0.0], [-6.3378, 6.3378, 0.0], [0.0, 0.0, 23.6875]], "interface_at_z_A": 11.84, "symbols": "W W W W Ti N Ti N Ti N Ti N W W W W Ti N Ti N Ti N Ti N W W W W W W W W W W W W W W W W W W W W W W W W W W W W W W W W Ti N Ti N Ti N Ti N Ti N Ti N Ti N Ti N Ti N Ti N Ti N Ti N W W W W W W W W W W W W W W W W W W W W W W W W W W W W W W W W Ti N Ti N Ti N Ti N Ti N Ti N Ti N Ti N Ti N Ti N Ti N Ti N O", "lowest_form_A": [[-4.54, 7.7, 21.98], [1.37, 4.97, 21.98], [-1.37, 4.54, 21.98], [-1.8, 8.14, 21.98], [1.67, 4.66, 19.01], [0.1, 3.07, 18.94], [1.5, 1.67, 19.01], [3.07, 3.27, 18.94], [-1.5, 7.83, 19.01], [-3.07, 6.24, 18.94], [-1.67, 4.84, 19.01], [-0.1, 6.44, 18.94], [-1.37, 10.87, 21.98], [4.54, 8.14, 21.98], [1.8, 7.7, 21.98], [1.37, 11.31, 21.98], [4.84, 7.83, 19.01], [3.27, 6.24, 18.94], [4.66, 4.84, 19.01], [6.24, 6.44, 18.94], [1.67, 11.0, 19.01], [0.1, 9.41, 18.94], [1.5, 8.01, 19.01], [3.07, 9.6, 18.94], [3.14, 3.2, 23.5], [0.04, 3.13, 23.51], [-0.03, 6.37, 23.5], [-3.13, 6.3, 23.51], [-4.74, 7.91, 1.4], [1.58, 4.76, 1.4], [-1.57, 4.74, 1.4], [-1.59, 7.92, 1.4], [3.17, 3.16, 2.97], [0.0, 3.16, 2.98], [0.0, 6.33, 2.98], [-3.16, 6.33, 2.98], [-1.58, 4.74, 4.56], [-1.58, 7.91, 4.56], [-4.75, 7.91, 4.56], [1.59, 4.75, 4.56], [0.01, 6.33, 6.14], [-3.16, 6.32, 6.14], [3.18, 3.16, 6.11], [0.01, 3.16, 6.15], [-1.58, 4.74, 7.71], [-1.57, 7.91, 7.71], [1.58, 1.57, 7.7], [1.59, 4.75, 7.7], [0.04, 6.3, 9.32], [-3.15, 6.32, 9.33], [3.18, 3.16, 9.17], [0.02, 3.15, 9.34], [-1.58, 4.75, 10.85], [-1.5, 7.83, 10.86], [1.61, 1.58, 10.86], [1.55, 4.79, 10.83], [-0.0, 3.17, 12.77], [1.52, 4.81, 12.89], [2.96, 3.37, 13.01], [1.6, 1.6, 12.89], [-3.16, 6.29, 12.79], [-1.53, 7.86, 12.9], [0.01, 6.33, 12.76], [-1.6, 4.75, 12.88], [1.5, 4.83, 14.91], [-0.02, 3.17, 14.88], [1.51, 1.52, 14.88], [3.13, 3.21, 14.93], [-1.49, 7.83, 14.86], [-3.17, 6.32, 14.87], [-1.62, 4.72, 14.86], [-0.01, 6.35, 14.88], [-0.05, 3.21, 16.97], [1.54, 4.79, 16.99], [-3.12, 9.46, 16.95], [-4.73, 7.89, 16.98], [-3.2, 6.4, 16.96], [-1.61, 7.94, 16.97], [0.03, 6.3, 16.98], [-1.56, 4.72, 16.97], [6.3, 6.37, 23.51], [3.2, 6.3, 23.51], [3.14, 9.54, 23.51], [0.03, 9.47, 23.5], [-1.58, 11.08, 1.4], [4.75, 7.92, 1.4], [1.59, 7.91, 1.4], [1.58, 11.09, 1.4], [6.34, 6.33, 2.98], [3.17, 6.33, 2.98], [3.17, 9.5, 2.98], [0.0, 9.5, 2.98], [1.59, 7.91, 4.56], [1.59, 11.08, 4.56], [-1.57, 11.08, 4.56], [4.76, 7.92, 4.56], [3.18, 9.49, 6.15], [0.02, 9.5, 6.14], [6.35, 6.33, 6.15], [3.18, 6.33, 6.15], [1.6, 7.91, 7.71], [1.6, 11.08, 7.72], [4.77, 4.75, 7.7], [4.76, 7.91, 7.72], [3.18, 9.49, 9.35], [0.02, 9.49, 9.33], [6.35, 6.32, 9.36], [3.19, 6.32, 9.34], [1.58, 7.91, 10.85], [1.59, 11.09, 10.85], [4.75, 4.73, 10.86], [4.77, 7.9, 10.85], [3.16, 6.34, 12.77], [4.76, 7.92, 12.88], [6.33, 6.35, 12.72], [4.74, 4.74, 12.89], [0.05, 9.5, 12.79], [1.58, 11.09, 12.88], [3.17, 9.51, 12.73], [1.59, 7.93, 12.88], [4.75, 7.93, 14.85], [3.17, 6.35, 14.88], [4.82, 4.82, 14.88], [6.33, 6.35, 14.86], [1.59, 11.08, 14.86], [0.01, 9.5, 14.87], [1.61, 7.96, 14.86], [3.16, 9.51, 14.87], [3.12, 6.39, 16.96], [4.72, 7.95, 16.97], [0.05, 12.62, 16.98], [-1.55, 11.07, 16.98], [-0.06, 9.53, 16.96], [1.56, 11.12, 16.97], [3.22, 9.46, 16.98], [1.61, 7.9, 16.97], [-2.9, 9.24, 11.17]], "top_of_the_easiest_route_A": [[-4.54, 7.7, 21.98], [1.37, 4.97, 21.98], [-1.37, 4.54, 21.98], [-1.8, 8.14, 21.98], [1.67, 4.66, 19.01], [0.1, 3.07, 18.94], [1.5, 1.67, 19.01], [3.07, 3.27, 18.94], [-1.5, 7.83, 19.01], [-3.07, 6.24, 18.94], [-1.67, 4.84, 19.01], [-0.1, 6.44, 18.94], [-1.37, 10.87, 21.98], [4.54, 8.14, 21.98], [1.8, 7.7, 21.98], [1.37, 11.31, 21.98], [4.84, 7.83, 19.01], [3.27, 6.24, 18.94], [4.66, 4.84, 19.01], [6.24, 6.44, 18.94], [1.67, 11.0, 19.01], [0.1, 9.41, 18.94], [1.5, 8.01, 19.01], [3.07, 9.6, 18.94], [3.13, 3.2, 23.51], [0.03, 3.13, 23.51], [-0.04, 6.37, 23.51], [-3.14, 6.3, 23.51], [-4.76, 7.91, 1.41], [1.57, 4.76, 1.41], [-1.59, 4.74, 1.41], [-1.6, 7.93, 1.41], [3.15, 3.17, 2.99], [-0.02, 3.17, 2.99], [-0.02, 6.34, 2.99], [-3.18, 6.34, 2.99], [-1.6, 4.75, 4.57], [-1.61, 7.92, 4.57], [-4.77, 7.92, 4.57], [1.56, 4.76, 4.57], [-0.02, 6.34, 6.15], [-3.2, 6.34, 6.16], [3.14, 3.17, 6.16], [-0.02, 3.17, 6.15], [-1.6, 4.75, 7.72], [-1.62, 7.93, 7.72], [1.56, 1.58, 7.74], [1.56, 4.76, 7.74], [-0.05, 6.38, 9.32], [-3.19, 6.32, 9.33], [3.11, 3.17, 9.36], [-0.05, 3.17, 9.3], [-1.57, 4.75, 10.85], [-1.6, 7.91, 10.84], [1.52, 1.34, 10.86], [1.52, 4.99, 10.86], [0.1, 3.16, 12.74], [1.54, 4.97, 12.92], [3.34, 3.18, 12.83], [1.52, 1.36, 12.92], [-3.16, 6.3, 12.78], [-1.59, 7.93, 12.89], [-0.03, 6.41, 12.79], [-1.56, 4.74, 12.88], [1.56, 4.8, 14.85], [0.04, 3.16, 14.84], [1.55, 1.52, 14.86], [3.18, 3.18, 14.86], [-1.57, 7.89, 14.88], [-3.15, 6.31, 14.88], [-1.58, 4.74, 14.84], [-0.01, 6.37, 14.89], [-0.0, 3.22, 16.96], [1.56, 4.79, 16.97], [-3.14, 9.47, 16.95], [-4.73, 7.89, 16.97], [-3.22, 6.39, 16.97], [-1.62, 7.95, 16.98], [0.04, 6.29, 16.97], [-1.55, 4.72, 16.97], [6.3, 6.37, 23.51], [3.2, 6.3, 23.51], [3.13, 9.54, 23.51], [0.02, 9.47, 23.51], [-1.59, 11.08, 1.41], [4.74, 7.93, 1.41], [1.58, 7.91, 1.41], [1.57, 11.1, 1.41], [6.32, 6.34, 2.99], [3.15, 6.34, 2.99], [3.15, 9.5, 2.99], [-0.02, 9.51, 2.99], [1.57, 7.92, 4.57], [1.56, 11.09, 4.57], [-1.6, 11.09, 4.57], [4.73, 7.92, 4.57], [3.15, 9.51, 6.15], [-0.03, 9.51, 6.16], [6.31, 6.33, 6.15], [3.14, 6.34, 6.16], [1.56, 7.93, 7.72], [1.56, 11.08, 7.72], [4.72, 4.74, 7.72], [4.73, 7.92, 7.72], [3.15, 9.51, 9.35], [-0.04, 9.51, 9.35], [6.29, 6.3, 9.32], [3.15, 6.36, 9.33], [1.58, 7.95, 10.86], [1.58, 11.06, 10.86], [4.74, 4.76, 10.84], [4.77, 7.93, 10.85], [3.18, 6.36, 12.78], [4.78, 7.93, 12.87], [6.3, 6.28, 12.78], [4.74, 4.75, 12.89], [0.01, 9.5, 12.78], [1.6, 11.06, 12.88], [3.19, 9.51, 12.76], [1.6, 7.96, 12.88], [4.76, 7.94, 14.84], [3.19, 6.35, 14.88], [4.77, 4.79, 14.88], [6.32, 6.32, 14.89], [1.62, 11.06, 14.86], [0.02, 9.5, 14.88], [1.61, 7.95, 14.86], [3.18, 9.51, 14.87], [3.11, 6.37, 16.97], [4.73, 7.96, 16.97], [0.05, 12.62, 16.97], [-1.56, 11.06, 16.98], [-0.04, 9.55, 16.97], [1.56, 11.12, 16.97], [3.23, 9.46, 16.98], [1.62, 7.9, 16.97], [-4.35, 9.5, 11.41]]}, "run_times": ["search for forms and paths on the learned potential PET-MAD, 22 runs (128 to 137 atoms): 2 to 1,031 s each on 8 vCPUs (AMD EPYC, Intel Xeon).", "search for forms and paths on the learned potential PET-MAD (137 atoms): 599 s on 16 vCPUs (Intel Xeon).", "force constants on the learned potential PET-MAD, from which DFT's optimiser starts, 11 runs (136 to 137 atoms): 30 to 75 s each on 8 vCPUs (AMD EPYC, Intel Xeon).", "r²SCAN relaxations of forms, paths and saddles in the DFT code, 13 runs (136 to 137 atoms): 22 to 85 s each on one H100.", "r²SCAN single point, with a search for lower electronic states, in the DFT code, 10 runs (128 to 137 atoms): 40 to 63 s each on one H100.", "PBEsol stresses of the perfect crystal, for its lattice, in the DFT code (1 atoms): 4 s on 16 vCPUs (AMD EPYC).", "PBEsol single point, with a search for lower electronic states, in the DFT code, 8 runs (128 to 137 atoms): 16 to 29 s each on one H100.", "RPBE stresses of the perfect crystal, for its lattice, in the DFT code (1 atoms): 5 s on 16 vCPUs (AMD EPYC).", "RPBE single point, with a search for lower electronic states, in the DFT code, 8 runs (128 to 137 atoms): 16 to 32 s each on one H100.", "r²SCAN relaxations of forms, paths and saddles in the DFT code, 14 runs (128 to 129 atoms): 127 to 3,894 s each on 8 vCPUs (AMD EPYC, AMD EPYC 9755, Intel Xeon).", "r²SCAN single point, with a search for lower electronic states, in the DFT code (128 atoms): 533 s on 16 vCPUs (AMD EPYC).", "PBEsol single point, with a search for lower electronic states, in the DFT code (128 atoms): 125 s on 16 vCPUs (AMD EPYC).", "RPBE single point, with a search for lower electronic states, in the DFT code (128 atoms): 130 s on 16 vCPUs (AMD EPYC)."]}